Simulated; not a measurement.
{"series": "The (0001) films of Ru (hcp), with F on the upper face", "what_changes": "the thickness", "about": "These values are gathered from the members' own records, and the series may have further members that aren't given here. A pair of members is compared in the methods that have both. The methods disagree on it if two put it in opposite orders, each by more than any stated margin, and it's otherwise too close to tell if one is within that margin. Signs are counted likewise. A percentage is null where the mean size is within the margin. Agreement between methods doesn't show that they're right.", "quantities": [{"quantity": "the ballistic conductance per area along [11-20], in 1/(fΩ m²)", "methods_and_checks": ["Plane-wave DFT in VASP, for perfect, free-standing cuts through the crystal, relaxed in r²SCAN, and scaled to each other method's lattice. The cover has one atom in every 2 repeats of the bare film, or 7.9 per nm². It's perfectly ordered, so it changes the bands but scatters nothing. Its atoms lie 2.7 Å apart, in rows that are 4.7 Å apart and run at 60° to [11-20] and 30° to [1-100]. Sizes are nominal. The ballistic conductance counts the open channels at 300 K, and isn't a resistivity. It hasn't been checked against measurements."], "members": [{"member": "0.64 nm, of Ru6F", "r²SCAN": 1.42, "PBEsol": 1.44, "RPBE": 1.41}, {"member": "1.07 nm, of Ru10F", "r²SCAN": 1.4, "PBEsol": 1.43, "RPBE": 1.38}, {"member": "1.71 nm, of Ru16F", "r²SCAN": 1.3, "PBEsol": 1.31, "RPBE": 1.28}, {"member": "2.99 nm, of Ru28F", "r²SCAN": 1.36, "PBEsol": 1.36, "RPBE": 1.34}], "agreement": {"margin": 0.04, "all methods": {"on_each_member's_sign": {"agree": 4, "disagree": 0}, "on_each_pair's_order": {"agree": 4, "disagree": 0, "too_close_to_tell": 2}}, "PBEsol against r²SCAN": {"on_each_member's_sign": {"agree": 4, "disagree": 0}, "on_each_pair's_order": {"agree": 4, "disagree": 0, "too_close_to_tell": 2}, "mean_difference": 0.015, "mean_absolute_difference_as_percent_of_the_mean_size": 1.1, "mean_absolute_difference_in_changes_between_members_as_percent_of_their_mean_size": 25.0}, "RPBE against r²SCAN": {"on_each_member's_sign": {"agree": 4, "disagree": 0}, "on_each_pair's_order": {"agree": 4, "disagree": 0, "too_close_to_tell": 2}, "mean_difference": -0.0175, "mean_absolute_difference_as_percent_of_the_mean_size": 1.3, "mean_absolute_difference_in_changes_between_members_as_percent_of_their_mean_size": 7.5}}}, {"quantity": "the ballistic conductance per area along [1-100], in 1/(fΩ m²)", "methods_and_checks": ["Plane-wave DFT in VASP, for perfect, free-standing cuts through the crystal, relaxed in r²SCAN, and scaled to each other method's lattice. The cover has one atom in every 2 repeats of the bare film, or 7.9 per nm². It's perfectly ordered, so it changes the bands but scatters nothing. Its atoms lie 2.7 Å apart, in rows that are 4.7 Å apart and run at 60° to [11-20] and 30° to [1-100]. Sizes are nominal. The ballistic conductance counts the open channels at 300 K, and isn't a resistivity. It hasn't been checked against measurements."], "members": [{"member": "0.64 nm, of Ru6F", "r²SCAN": 1.45, "PBEsol": 1.47, "RPBE": 1.44}, {"member": "1.07 nm, of Ru10F", "r²SCAN": 1.47, "PBEsol": 1.5, "RPBE": 1.45}, {"member": "1.71 nm, of Ru16F", "r²SCAN": 1.38, "PBEsol": 1.4, "RPBE": 1.36}, {"member": "2.99 nm, of Ru28F", "r²SCAN": 1.39, "PBEsol": 1.4, "RPBE": 1.37}], "agreement": {"margin": 0.04, "all methods": {"on_each_member's_sign": {"agree": 4, "disagree": 0}, "on_each_pair's_order": {"agree": 4, "disagree": 0, "too_close_to_tell": 2}}, "PBEsol against r²SCAN": {"on_each_member's_sign": {"agree": 4, "disagree": 0}, "on_each_pair's_order": {"agree": 4, "disagree": 0, "too_close_to_tell": 2}, "mean_difference": 0.02, "mean_absolute_difference_as_percent_of_the_mean_size": 1.4, "mean_absolute_difference_in_changes_between_members_as_percent_of_their_mean_size": 18.2}, "RPBE against r²SCAN": {"on_each_member's_sign": {"agree": 4, "disagree": 0}, "on_each_pair's_order": {"agree": 4, "disagree": 0, "too_close_to_tell": 2}, "mean_difference": -0.0175, "mean_absolute_difference_as_percent_of_the_mean_size": 1.2, "mean_absolute_difference_in_changes_between_members_as_percent_of_their_mean_size": 9.1}}}, {"quantity": "the adsorption energy over half a molecule, in eV", "methods_and_checks": ["Plane-wave DFT in VASP, for perfect, free-standing cuts through the crystal, relaxed in r²SCAN, and scaled to each other method's lattice. The cover has one atom in every 2 repeats of the bare film, or 7.9 per nm². It's perfectly ordered, so it changes the bands but scatters nothing. Its atoms lie 2.7 Å apart, in rows that are 4.7 Å apart and run at 60° to [11-20] and 30° to [1-100]. Sizes are nominal. The ballistic conductance counts the open channels at 300 K, and isn't a resistivity. It hasn't been checked against measurements."], "members": [{"member": "0.64 nm, of Ru6F", "r²SCAN": -3.12, "PBEsol": -2.98, "RPBE": -2.65}, {"member": "1.07 nm, of Ru10F", "r²SCAN": -3.19, "PBEsol": -3.03, "RPBE": -2.7}, {"member": "1.71 nm, of Ru16F", "r²SCAN": -3.16, "PBEsol": -3.01, "RPBE": -2.68}, {"member": "2.99 nm, of Ru28F", "r²SCAN": -3.17, "PBEsol": -3.01, "RPBE": -2.69}], "agreement": {"margin": 0.03, "all methods": {"on_each_member's_sign": {"agree": 4, "disagree": 0}, "on_each_pair's_order": {"agree": 1, "disagree": 0, "too_close_to_tell": 5}}, "PBEsol against r²SCAN": {"on_each_member's_sign": {"agree": 4, "disagree": 0}, "on_each_pair's_order": {"agree": 1, "disagree": 0, "too_close_to_tell": 5}, "mean_difference": 0.153, "mean_absolute_difference_as_percent_of_the_mean_size": 4.8, "mean_absolute_difference_in_changes_between_members_as_percent_of_their_mean_size": 31.8}, "RPBE against r²SCAN": {"on_each_member's_sign": {"agree": 4, "disagree": 0}, "on_each_pair's_order": {"agree": 2, "disagree": 0, "too_close_to_tell": 4}, "mean_difference": 0.48, "mean_absolute_difference_as_percent_of_the_mean_size": 15.2, "mean_absolute_difference_in_changes_between_members_as_percent_of_their_mean_size": 27.3}}}]}